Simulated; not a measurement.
{"reaction": "MoOF4 + CO → MoF4 + CO2", "what": "Abstraction in the gas: CO takes O from Mo.", "about": "One reaction of two uncharged molecules in the gas. The first is a precursor for atomic layer or chemical vapour deposition, a fragment of one or the product of its earlier exchanges, and the other a co-reactant, etchant, by-product or radical that it may meet. Such reactions run where doses overlap, and are only analogues of those on a surface. The reaction was listed by rule, so the same pair may react faster in another way, and its molecules may never have been made. Each is taken as a monomer, though some, such as BH3 and many of Al's, dimerise. Formulas show which atoms are joined, and no multiple bonds.", "method": {"program": "PySCF 2.15.1, in Gaussian basis sets with density fitting. Elements beyond Kr have scalar-relativistic core potentials, and lighter ones no relativity.", "search": "The learned potential OrbMol-v2 searched each molecule's shapes, conformers and spins. It sought the path from random guesses with the bonds half made, and by drawing the free molecules together, and followed each saddle down on both sides. Isomers of one complex are taken to interconvert freely.", "structures": "The lowest few forms of each molecule and the lowest path's saddles were relaxed in ωB97X-D3(BJ), in def2-TZVP with def2-SVP on C and H. So were that path's intermediates, and the reactants' complex and the deepest one where the potential binds them by over 34 kJ/mol, in one whole spin. That functional also gave the harmonic vibrations (by finite differences), the dipoles, the Mayer bond orders and the Hirshfeld charges, whose free atoms are spherical, spin-restricted Hartree–Fock ones.", "energies": "Single points on those structures in def2-TZVPD, with no counterpoise correction. ωB97M-V is the main method, and each molecule has the spin that is lowest in it. Open shells are unrestricted, and so is a singlet saddle, pair's complex or molecule with a partly filled d shell, where ωB97X-D3(BJ) finds that lower. Those states were tested for stability only in that functional, from which the others start. The d⁰ molecules of Cr, Ru and Os were tested too, unless a doubt says otherwise, but are taken as open shells only where all four functionals prefer that by 8 kJ/mol or more, since exact exchange favours it. Other singlet molecules are restricted and untested. r²SCAN has no exact exchange, and usually puts barriers too low. Spin–orbit coupling is left out, but for the levels of free O, OH and halogen atoms, which are from separate first-order PBE0 runs in our DFT code.", "CCSD(T)": "On restricted Hartree–Fock orbitals with a frozen core, in def2-TZVPP, plus MP2's change on going to def2-QZVPP. It isn't extrapolated to a complete basis. Transition metals' outer s and p shells, and the d shells of Ga to Br and In to I, are correlated in these valence bases with no counterpoise correction, which overbinds their saddles and complexes (by up to 26 kJ/mol, or 39%, in a few tests in MP2).", "thermal_terms": "Ideal gases at 1 bar, of rigid rotors with unscaled harmonic vibrations, each in one conformer. The entropy of modes under about 100 cm⁻¹ is damped by Grimme's formula. All the methods share these terms.", "rates": "Transition-state theory from the free reactants over each saddle, with Eckart's tunnelling. That is in series with their meeting, as hard spheres 5 Å across, and with the products' parting, by detailed balance with such a meeting (or for a single product, with its falling apart at kT/h). They're forward rates, in the limit of high pressure, with any complex in a steady state. An error of 10 kJ/mol changes one eightfold at 300 °C. The shared entropies' error can be tenfold too, and isn't in the spread."}, "known_errors": ["Against measurements on small molecules, ωB97M-V missed three of our five marks. Its reaction enthalpies are off by 7 kJ/mol on average (8%) in 27 cases with no transition metal, which passed, and by 20 (24%) in 14 with one, which missed. Its 16 rates of abstraction are off threefold on average, which passed. Its 12 other rates are off twentyfold, and their changes between like cases by 106%, which missed. The worst are its only two of transition metals: Ti(NMe2)4 with NH3 is ten million times too slow, for no known reason, and Fe(CO)4 with H2, which changes spin, 20,000 times too fast. Its 20 activation energies are off by 7 kJ/mol (42%), which missed. In that order CCSD(T), which lacks that Ti case, is off by 6%, 16%, elevenfold, eightfold and 21%. Four more cases have no calculated rate. Nearly all the rates are of silanes and germanes, and none is of Mo, W, Ru, Rh or Ir, nor of an exchange between centres, a silylation, an addition to an oxo or a transfer of O.", "In 47 random cases with a rate, most of them small, a separate search from other random starts gave one over ten times higher in 1 (2%), by 300,000 times, and over ten times lower in 2.", "DFT refines only the potential's lowest saddle for a stage, unless that fails. "], "molecules": {"MoOF4": {"spin": "singlet", "reacting_bonds": ["Mo–O 1.63 Å, order 2.07"], "charges_e": ["Mo +1.13"], "dipole_D": 0.24, "symmetry_number": 4}, "CO": {"spin": "singlet", "dipole_D": 0.09, "symmetry_number": 1}, "MoF4": {"spin": "triplet", "other_spins_over_it_kJ_mol": {"singlet, as one determinant that mixes spins (⟨S²⟩ is 0.99 in ωB97M-V), so the pure spin's gap can be twice this": {"ωB97M-V": 38.1, "PW6B95-D3(BJ)": 38.0, "PBE0-D3(BJ)": 41.0, "r²SCAN-D4": 48.9}}, "charges_e": ["Mo +1.01"], "dipole_D": 0.02, "symmetry_number": 12}, "CO2": {"spin": "singlet", "reacting_bonds": ["C–O 1.16 Å, order 2.11"], "charges_e": ["C +0.35"], "dipole_D": 0.0, "symmetry_number": 2}}, "reaction_enthalpy_at_298_K_kJ_mol": {"ωB97M-V": 8.4, "PW6B95-D3(BJ)": 0.4, "PBE0-D3(BJ)": -5.8, "r²SCAN-D4": 53.2, "CCSD(T)": 60.0, "range": "65.8 kJ/mol, 257% of their mean size", "signs": "differ"}, "of_which_zero_point_kJ_mol": 2.7, "reaction_entropy_at_298_K_J_mol_K": 24.8, "ωB97M-V_reaction_free_energy_at_1_bar_kJ_mol": {"100 °C": -0.4, "200 °C": -2.1, "300 °C": -3.7, "400 °C": -5.1}, "paths": [{"whole_spin": "singlet", "tries": 216, "path": "The lowest found. A lower one may exist.", "stages": [{"saddle_between": "the reactants' complex and an intermediate with both the old and the new bonds, by descents in DFT", "imaginary_mode_cm-1": "772i", "enthalpy_over_the_free_reactants_at_298_K_kJ_mol": {"ωB97M-V": 198.2, "PW6B95-D3(BJ)": 177.2, "PBE0-D3(BJ)": 165.2, "r²SCAN-D4": 152.9, "range": "45.3 kJ/mol, 26% of their mean size", "signs": "agree"}, "of_which_zero_point_kJ_mol": 0.5, "entropy_at_298_K_J_mol_K": -129.3, "parting": ["Mo–O 1.77 Å, order 1.25"], "forming": ["C–O 1.60 Å, order 0.59"], "other_bonds_between_the_two": ["Mo–C 2.99 Å, order 0.15"], "charge_on_the_first_reactants_atoms_e": -0.1, "spin_on_them": 0.5, "structure_Å": "Mo 0.00 0.00 0.00; F 1.26 -1.37 -0.08; F 0.92 0.72 1.38; F -1.31 -1.24 -0.14; F -1.31 1.32 0.22; O 0.41 0.74 -1.56; C -0.31 2.04 -2.16; O 0.00 2.50 -3.16"}]}, {"whole_spin": "triplet", "tries": 336, "path": "The lowest found. A lower one may exist.", "stages": [{"saddle_between": "the reactants' complex and the products' complex, by descents in DFT", "imaginary_mode_cm-1": "240i", "enthalpy_over_the_free_reactants_at_298_K_kJ_mol": {"ωB97M-V": 301.7, "PW6B95-D3(BJ)": 292.2, "PBE0-D3(BJ)": 286.8, "r²SCAN-D4": 294.9, "CCSD(T)": 334.6, "range": "47.8 kJ/mol, 16% of their mean size", "signs": "agree"}, "of_which_zero_point_kJ_mol": -0.1, "entropy_at_298_K_J_mol_K": -119.7, "parting": ["Mo–O 1.86 Å, order 1.04"], "forming": ["C–O 1.95 Å, order 0.28"], "other_bonds_between_the_two": ["Mo–C 2.37 Å, order 0.30"], "charge_on_the_first_reactants_atoms_e": -0.24, "spin_on_them": 1.73, "structure_Å": "Mo 0.00 0.00 0.00; F 0.05 1.83 0.04; F -0.26 -0.83 -1.61; F 1.82 -0.01 -0.45; F -1.87 0.09 0.09; O 0.24 -0.55 1.76; C 0.05 -2.23 0.79; O 0.09 -3.27 1.23"}]}], "rates": {"whole_spin": "singlet", "°C": [100, 200, 300, 400], "log10_rate_constant_cm3_per_molecule_and_s": {"ωB97M-V": [-40.8, -34.8, -30.9, -28.1], "PW6B95-D3(BJ)": [-37.8, -32.5, -29.0, -26.5], "PBE0-D3(BJ)": [-36.2, -31.2, -27.9, -25.6], "r²SCAN-D4": [-34.4, -29.8, -26.8, -24.6], "range": [6.4, 5.0, 4.1, 3.5]}, "ωB97M-V_log10_chance_per_collision": [-31.4, -25.5, -21.6, -18.9], "ωB97M-V_limited_at_300_°C_by": "a saddle", "ωB97M-V_tunnelling_factor_at_the_highest_saddle": [1.5, 1.3, 1.2, 1.1]}, "doubts": ["Some of these results are doubtful; see the notes after them."], "notes_on_the_results": {"doubts": ["The singlet saddle mixes spins (⟨S²⟩ is 0.56 in ωB97M-V, for 0), so one determinant describes it poorly, and nothing was projected out.", "In DFT the singlet path stops at an intermediate, and the rest of the way wasn't followed, so a higher saddle may have been missed.", "The rate is the singlet path's, which the products in their lowest spins can reach only by a change of spin. That crossing wasn't calculated, and can make it far slower, unless they can first form in that spin at little cost."]}, "run_times": ["search over shapes, conformers and spins, with the learned potential OrbMol-v2, 4 runs (2 to 6 atoms): 16 to 29 s each on 4 vCPUs (AMD EPYC).", "ωB97X-D3(BJ) relaxations and vibrations, and single points in four functionals, in PySCF (6 atoms): 175 s on 8 vCPUs (AMD EPYC).", "ωB97X-D3(BJ) relaxations and vibrations, and single points in four functionals, in PySCF, 2 runs (2 to 3 atoms): 20 to 24 s each on 4 vCPUs (AMD EPYC).", "ωB97X-D3(BJ) relaxations and vibrations, and single points in four functionals, in PySCF (5 atoms): 743 s on 16 vCPUs (AMD EPYC).", "search for a reaction's path, with the learned potential OrbMol-v2, 4 runs (8 atoms): 115 to 404 s each on 16 vCPUs (AMD EPYC, Intel Xeon).", "ωB97X-D3(BJ) saddle search and vibrations, and single points in four functionals, in PySCF, 2 runs (8 atoms): 1,617 to 2,727 s each on 8 vCPUs (AMD EPYC).", "CCSD(T) in a triple-zeta basis, and MP2 in that and a quadruple-zeta one, in PySCF (8 atoms): 5,006 s on 32 vCPUs (AMD EPYC).", "CCSD(T) in a triple-zeta basis, and MP2 in that and a quadruple-zeta one, in PySCF, 2 runs (5 to 6 atoms): 485 to 1,399 s each on 8 vCPUs (AMD EPYC).", "CCSD(T) in a triple-zeta basis, and MP2 in that and a quadruple-zeta one, in PySCF, 2 runs (2 to 3 atoms): 6 to 12 s each on 4 vCPUs (AMD EPYC)."]}